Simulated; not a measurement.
{"subject": "Segregation of C to the Σ5 (310)[001] symmetric tilt boundary of W (bcc)", "series": ["Guests at the Σ5 (310)[001] symmetric tilt boundary of W (bcc), in which the guest changes", "C at the grain boundaries of W (bcc), in which the boundary changes", "C at the Σ5 (310)[001] symmetric tilt boundary of bcc metals, in which the host changes"], "method": "Plane-wave PAW r²SCAN, at a cutoff of 390 eV, with no spin–orbit coupling, zero-point energy or entropy. The periodic cell has 130 sites and one guest for every 0.79 nm² of the boundary, 9.4 Å from its images. Its size is fixed, and its second boundary, whose atoms are held, is 13.3 Å away. The learned potential PET-MAD proposed forms at the boundary from 56 starts. r²SCAN relaxed 6 of those forms, mostly the likeliest to be lowest. The perfect crystal, in a cell of 128 sites, was searched likewise. The starts had the guest both on sites and in holes, and an atom that it replaces goes to the perfect crystal. A guest beside a vacancy wasn't tried, and a large one may lie lower there. Relaxations ran to 0.015 eV/Å, looser than the program's default, on 5 k-points with a Gaussian smearing of 0.25 eV. Each energy is a single point on 26 k-points, at a smearing of 0.15 eV, with a search for lower electronic states, extrapolated to no smearing. In those the program solves a few k-points and interpolates to the rest, which isn't its default, and the search's trials take a coarser mesh. The other cells' meshes are about as dense. The other methods are such single points on r²SCAN's lowest structures, scaled to their own volume of W: PBEsol (390 eV, lengths × 0.9952) and RPBE (390 eV, lengths × 1.0091). Neighbours are an element's atoms up to 1.25 times as far as its nearest. A segregation energy is a form's energy less that of the guest's lowest form in the perfect crystal, so a negative one means that the boundary binds it. Whether the guest would dissolve or precipitate isn't tested.", "known_errors": "In our tests on 14 cases in metals, twice the area moved the lowest segregation energy by 0.04 eV on average (6% of the mean size, and at most 0.20 eV), and the change in the work of separation by 0.05 eV on average (5% of the mean size, and at most 0.39 eV). Harder searches on other potentials found a form over 0.05 eV lower, in the bulk or at the boundary, in none of 40 random cases, and on the faces in 1 of 40.", "lab_check": "This sort missed its lab check, of segregation energies in metals. Differences between guests' enthalpies in one metal were off by 0.43 eV, or 139% of their measured size. The median of three of our higher-energy boundaries stood for a polycrystal. Ours is the lowest site's energy at 0 K, while a measurement is made hot, and averages over many sites.", "clean_boundary": {"method": "r²SCAN", "crystal": "bcc", "sigma": 5, "disorientation_deg": 36.87, "energy_J_m2": 2.387, "excess_volume_A": 0.31, "work_of_separation_J_m2": 5.77, "roomiest_hole_radius_A": 2.23, "roomiest_hole_radius_in_the_bulk_A": 1.77, "repeat_in_coincidence_cells": 1, "found_by": "A search of 2,115 trials on interatomic potentials, ranked by the learned PET-MAD, varied the grains' slide, the boundary's number of atoms and its repeat, at the crystal's composition. r²SCAN relaxed the lowest candidates, and this is the lowest of those that ended soundly, or the simplest that ties with it."}, "in_the_perfect_crystal": [{"form": "interstitial", "r²SCAN": {"nearest_site_of_the_clean_cell_A": 1.58, "guest_to_neighbours_A": {"W": [1.93, 1.93, 2.2, 2.2, 2.2, 2.2]}, "guest_Voronoi_volume_A3": 9.3, "largest_move_of_the_host_A": 0.35, "guest_Bader_charge_e": -1.72}}, {"form": "in place of W", "r²SCAN": {"site_without_the_guest": {"neighbours": "14 W at a mean 2.92 Å", "Voronoi_volume_A3": 15.9}, "guest_off_that_site_A": 1.31, "guest_to_neighbours_A": {"W": [2.12, 2.14, 2.14, 2.14, 2.14]}, "guest_Voronoi_volume_A3": 13.2, "largest_move_of_the_host_A": 0.26, "guest_Bader_charge_e": -1.48, "above_the_lowest_eV": 1.44}}], "at_the_boundary": [{"form": "interstitial, on the plane", "such_places_per_nm2": 6.3, "r²SCAN": {"nearest_site_of_the_clean_cell_A": 2.18, "guest_to_neighbours_A": {"W": [2.24, 2.24, 2.26, 2.26, 2.32, 2.32, 2.56, 2.56]}, "guest_Voronoi_volume_A3": 10.7, "largest_move_of_the_host_A": 0.13, "guest_Bader_charge_e": -1.6, "segregation_energy_eV": -2.88}}, {"form": "interstitial, on the plane", "such_places_per_nm2": 6.3, "r²SCAN": {"nearest_site_of_the_clean_cell_A": 1.59, "guest_to_neighbours_A": {"W": [1.98, 1.98, 2.3, 2.3, 2.36, 2.36]}, "guest_Voronoi_volume_A3": 11.4, "largest_move_of_the_host_A": 0.4, "guest_Bader_charge_e": -1.57, "segregation_energy_eV": -1.8}}, {"form": "interstitial, 1.5 Å from the plane", "such_places_per_nm2": 12.6, "r²SCAN": {"nearest_site_of_the_clean_cell_A": 1.61, "guest_to_neighbours_A": {"W": [2.01, 2.02, 2.14, 2.19, 2.23, 2.24]}, "guest_Voronoi_volume_A3": 9.9, "largest_move_of_the_host_A": 0.42, "guest_Bader_charge_e": -1.68, "segregation_energy_eV": -1.46}}, {"form": "interstitial, 0.9 Å from the plane", "such_places_per_nm2": 12.6, "r²SCAN": {"nearest_site_of_the_clean_cell_A": 1.47, "guest_to_neighbours_A": {"W": [2.03, 2.05, 2.26, 2.31, 2.36, 2.37]}, "guest_Voronoi_volume_A3": 10.6, "largest_move_of_the_host_A": 0.59, "guest_Bader_charge_e": -1.56, "segregation_energy_eV": -1.44}}, {"form": "interstitial, 1.0 Å from the plane", "such_places_per_nm2": 12.6, "r²SCAN": {"nearest_site_of_the_clean_cell_A": 1.57, "guest_to_neighbours_A": {"W": [1.97, 1.99, 2.24, 2.26, 2.31, 2.41]}, "guest_Voronoi_volume_A3": 11.2, "largest_move_of_the_host_A": 0.45, "guest_Bader_charge_e": -1.55, "segregation_energy_eV": -1.24}}, {"form": "interstitial, 0.6 Å from the plane", "such_places_per_nm2": 12.6, "r²SCAN": {"nearest_site_of_the_clean_cell_A": 1.56, "guest_to_neighbours_A": {"W": [1.94, 1.95, 2.19, 2.23, 2.24]}, "guest_Voronoi_volume_A3": 11.8, "largest_move_of_the_host_A": 0.41, "guest_Bader_charge_e": -1.51, "segregation_energy_eV": -1.21}}], "lowest_form": {"segregation_energy_eV": {"r²SCAN": -2.88, "PBEsol": -2.89, "RPBE": -2.59}, "agreement": "The methods agree on the sign. In r²SCAN, PBEsol and RPBE the boundary binds the guest. They span 0.30 eV, or 10% of the largest."}, "cohesion": {"method": "The cell is parted at the weakest cut that was found for the clean boundary (others may be as weak) by 13 Å of vacuum, with a dipole correction, and relaxed. The change in the work of separation is the guest's energy on the faces less that in its lowest form at the boundary (Rice and Wang's measure), so a positive one strengthens it and a negative one embrittles it. This is ideal brittle parting, with no plasticity, and it matters only as far as the guest gathers there. r²SCAN relaxed 1 of the potential's forms on the faces.", "lab_check": "This sort passed its lab check, of the sign of a guest's effect on cohesion in metals. Most of those measurements are loose, and the size of the change is unchecked.", "with_the_guest_in_its_lowest_form_on_or_just_under_either_face": {"form": "added, 0.2 Å beyond the outermost plane of a face", "r²SCAN": {"guest_to_neighbours_A": {"W": [2.15, 2.16, 2.22, 2.22, 2.23]}, "largest_move_of_the_host_A": 0.29, "guest_Bader_charge_e": -1.54, "change_in_work_function_eV": 0.05, "segregation_energy_eV": -3.41}, "change_in_work_of_separation_eV_per_guest": {"r²SCAN": -0.53, "PBEsol": -0.35, "RPBE": -0.52}, "at_this_coverage": {"r²SCAN": {"J_m2": -0.11, "percent_of_the_clean_work": -1.9}}, "agreement": "The methods agree on the sign. In r²SCAN, PBEsol and RPBE it lowers the work of separation of the boundary. They span 0.18 eV, or 34% of the largest."}, "with_the_guest_left_where_that_cut_finds_it": "the same form"}, "structure": {"about": "The lowest form at the boundary, relaxed in r²SCAN, in Å, from the guest outwards. The boundary is normal to z.", "cell": [[7.922, 5.011, 0.0], [-7.922, 5.011, 0.0], [0.0, 0.0, 26.677]], "atoms": "C 0.00 0.00 0.00; W -1.29 1.34 -1.26; W 1.29 1.34 1.26; W -1.59 -1.60 -0.02; W 1.59 -1.60 0.01; W -0.24 -0.70 2.20; W 0.24 -0.70 -2.20; W -1.83 1.31 1.23; W 1.83 1.31 -1.23; W 0.00 3.45 0.00; W 2.92 -0.69 2.17; W -2.92 -0.69 -2.17; W -0.33 -3.68 1.24; W 0.33 -3.68 -1.24; W -0.26 2.35 3.18; W 0.26 2.35 -3.18; W -3.41 -0.68 2.13; W 3.41 -0.68 -2.13; W 1.32 -2.67 3.16; W -1.32 -2.67 -3.17; W 1.33 0.33 4.19; W -1.32 0.33 -4.19; W -1.85 -2.67 3.17; W 1.85 -2.67 -3.17; W -1.85 0.32 4.18; W 1.85 0.32 -4.18; W -4.42 1.32 -1.25; W 4.42 1.32 1.24; W -2.91 2.35 -3.19; W 2.91 2.35 3.19; W -4.76 -1.67 0.00; W 4.76 -1.67 0.00; W -3.43 2.33 3.16; W 3.43 2.33 -3.16; W -5.07 1.32 1.24; W 5.07 1.32 -1.24; W -0.27 -1.68 5.17; W 0.27 -1.68 -5.17; W -4.49 0.32 -4.19; W 4.49 0.32 4.19; W 2.90 -1.68 5.17; W -2.90 -1.68 -5.17; W -0.27 -4.69 4.18; W 0.27 -4.69 -4.18; W 1.32 3.34 5.18; W -1.32 3.34 -5.18; W -0.27 1.33 6.17; W 0.28 1.33 -6.17; W -1.86 3.33 5.17; W 1.86 3.33 -5.17; W -3.44 -1.67 5.17; W 3.44 -1.67 -5.17; W 6.08 -0.69 2.14; W -6.08 -0.69 -2.14; W -5.02 0.32 4.18; W 5.02 0.32 -4.18; W -2.89 1.33 -6.17; W 2.90 1.33 6.17; W 6.59 -0.68 -2.16; W -6.59 -0.68 2.16; W -3.44 1.33 6.17; W 3.45 1.33 -6.17; W 1.31 -3.68 6.17; W -1.31 -3.68 -6.17; W -1.30 -0.67 -7.18; W 1.31 -0.67 7.18; W -1.86 -3.68 6.17; W 1.86 -3.68 -6.17; W -1.86 -0.67 7.18; W 1.87 -0.67 -7.18; W -0.28 4.34 7.18; W 0.28 4.34 -7.18; W -4.47 -0.67 -7.18; W 4.47 -0.67 7.18; W 1.30 2.34 8.18; W -1.30 2.34 -8.18; W -0.28 -2.67 8.18; W 0.28 -2.67 -8.18; W -1.87 2.34 8.18; W 1.87 2.34 -8.18; W -5.03 -0.67 7.18; W 5.03 -0.67 -7.18; W 2.89 -2.68 8.18; W -2.89 -2.68 -8.18; W -0.29 0.34 9.17; W 0.29 0.34 -9.17; W -3.45 -2.67 8.18; W 3.45 -2.67 -8.18; W -2.88 0.34 -9.17; W 2.88 0.34 9.17; W 3.46 0.34 -9.17; W -3.46 0.34 9.17; W -1.29 -1.68 -10.18; W 1.29 -1.68 10.18; W -1.88 -1.68 10.18; W 1.88 -1.68 -10.18; W -0.29 3.33 10.18; W 0.30 3.33 -10.18; W -6.05 0.34 -9.17; W 6.05 0.34 9.17; W -4.46 -1.68 -10.18; W 4.46 -1.68 10.18; W -6.63 0.34 9.17; W 6.63 0.34 -9.17; W -1.29 1.34 -11.20; W 1.29 1.34 11.20; W 1.88 1.34 -11.19; W -1.88 1.34 11.19; W -5.05 -1.68 10.18; W 5.05 -1.68 -10.18; W 0.29 -3.67 -11.19; W -0.29 -3.67 11.19; W -4.46 1.34 -11.19; W 4.46 1.34 11.19; W -0.37 -0.66 12.11; W 0.37 -0.66 -12.11; W -5.05 1.34 11.19; W 5.05 1.34 -11.19; W -2.79 -0.66 -12.11; W 2.80 -0.66 12.11; W -3.54 -0.66 12.11; W 3.54 -0.66 -12.11; W -5.96 -0.66 -12.11; W 5.97 -0.66 12.11; W 0.00 2.30 13.34; W -1.58 -2.71 13.34; W 1.59 -2.71 13.34; W -6.71 -0.66 12.11; W 6.71 -0.66 -12.11; W -3.17 2.30 13.34; W 3.17 2.30 13.34"}, "run_times": ["relaxations with the learned potential PET-MAD, which propose the guest's sites, 4 runs (128 to 130 atoms): 58 to 175 s each on 16 vCPUs (AMD EPYC, Intel Xeon).", "r²SCAN relaxation, 15 runs (128 to 131 atoms): 101 to 1,414 s each on 8 vCPUs (AMD EPYC, Intel Xeon).", "r²SCAN single point, with a search for lower electronic states, in the DFT code, 8 runs (128 to 131 atoms): 259 to 1,355 s each on 16 vCPUs (AMD EPYC, Intel Xeon).", "r²SCAN single point, with a search for lower electronic states, in the DFT code, 2 runs (128 to 129 atoms): 32 to 33 s each on one H200.", "PBEsol stresses of the perfect crystal, for its lattice, in the DFT code (1 atoms): 4 s on 16 vCPUs (AMD EPYC).", "PBEsol single point, with a search for lower electronic states, in the DFT code, 5 runs (129 to 131 atoms): 13 to 44 s each on one H100.", "PBEsol single point, with a search for lower electronic states, in the DFT code (128 atoms): 15 s on one H200.", "RPBE stresses of the perfect crystal, for its lattice, in the DFT code (1 atoms): 5 s on 16 vCPUs (AMD EPYC).", "RPBE single point, with a search for lower electronic states, in the DFT code, 2 runs (128 to 129 atoms): 14 to 19 s each on one H200.", "RPBE single point, with a search for lower electronic states, in the DFT code, 4 runs (130 to 131 atoms): 22 to 50 s each on one H100.", "r²SCAN single point, with a search for lower electronic states, in the DFT code, 2 runs (130 to 131 atoms): 68 to 76 s each on one H100."]}